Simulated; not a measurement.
{"title": "Diffusion of W through IrO₂, as an interstitial", "series": ["Guests in IrO₂, between the sites", "W in conducting borides, oxides and phosphides, between the sites"], "method": "Plane-wave PAW DFT in our DFT code, in a neutral periodic cell of the ideal crystal, of fixed size, at 0 K, with no zero-point energy or spin–orbit coupling. The learned potential PET-MAD-S 1.6 proposed starting structures, and gives none of the values. r²SCAN relaxed them with quicker settings: a 2×2×2 k-mesh, a smearing of 0.2 eV, coarser grids, larger cores for a host's late metals, and plane waves that fade out around 390 eV. r²SCAN's energies are single points at those structures, on a 5×5×5 mesh (interpolated from a coarser one) with that cutoff at 570 eV and a search for lower electronic and magnetic states, and are extrapolated from a smearing of 0.1 eV to none. PBEsol, RPBE and optB86b-vdW gave single points on the coarse mesh, with spin only where r²SCAN has moments and with those structures stretched to each one's own lattice, and take r²SCAN's correction for the mesh. ", "search": "The potential found 15 forms and tried 51 paths between them. r²SCAN then made 20 relaxations, screened the saddles that could matter by single points, and made 5 climbing-image elastic bands, from bent starts. No saddle's vibrations were calculated. The search lets the guest push out a host atom that stays near, but adds no other defect to the ideal crystal. This is diffusion through the perfect lattice, while in a real film grain boundaries are often much faster.", "definitions": "The migration barrier is the highest saddle of the lowest path found on which the guest can travel without end, over the defect's lowest form. The highest saddle over the guest's own element is the solution energy plus the barrier. The guest comes from body-centred cubic W. A relaxation volume is by how much the defect would swell the crystal at a fixed shape (which the bulk modulus also assumes), and directions are on the conventional cell's three axes.", "known_errors": "Interstitials' barriers in compounds haven't been checked against measurements. In tests, a final mesh 1.6 times as dense moved 9 barriers by 0.01 eV on average (0.4% of their size, and 0.03 eV at most), and 21 vacancies' formation energies by 0.03 eV on average (1.4% of their size, and 0.13 eV at most). Cells of twice the size moved 14 barriers by 0.09 eV on average (3.0% of their size, and 0.39 eV at most), and 12 vacancies' formation energies by 0.07 eV on average (2.3% of their size, and 0.29 eV at most). VASP in our DFT code's place moved 7 barriers by 0.01 eV on average (0.3% of their size, and 0.02 eV at most), and 4 vacancies' formation energies by 0.01 eV on average (0.3% of their size, and 0.02 eV at most). The search can miss a lower path or form. Of 53 routes that a test searched again, twice as hard and with other potentials, 4 ended with a saddle or a resting form over 0.1 eV lower, and 2 with one that much higher, by up to 23% of the barrier. ", "host": {"name": "IrO₂", "structure": "rutile", "space_group": "P4_2/mnm (136)", "r²SCAN lattice constants, Å": [4.488, 4.488, 3.161], "r²SCAN bulk modulus, GPa": 305, "supercell": "144 sites, at least 12.69 Å from their images", "formation energy, eV per atom": {"r²SCAN": -0.95, "PBEsol": -0.88, "RPBE": -0.61, "optB86b-vdW": -0.95}, "r²SCAN mean Bader charges, e": {"Ir": 1.86, "O": -0.93}, "r²SCAN chemical potentials, in eV from the pure elements'": {"Ir-rich": {"Ir": 0.0, "O": -1.43}, "O-rich": {"Ir": -2.86, "O": 0.0}}}, "values": {"migration barrier, eV": {"r²SCAN": 0.67, "PBEsol": 0.89, "RPBE": 0.85, "optB86b-vdW": 0.95}, "solution energy, eV": {"r²SCAN": 2.44, "PBEsol": 2.87, "RPBE": 2.6, "optB86b-vdW": 2.54}, "highest saddle over the guest's own element, eV": {"r²SCAN": 3.12, "PBEsol": 3.75, "RPBE": 3.45, "optB86b-vdW": 3.49}, "directions": "That barrier is for travel along [0 0 1] or any equivalent.", "migration barrier in all three dimensions, eV": {"r²SCAN": 1.23, "PBEsol": 1.17, "RPBE": 1.14, "optB86b-vdW": 1.24}, "with the guest never resting on a host atom's site": {"lowest such form over the lowest of all, eV": {"r²SCAN": 0.14, "PBEsol": 0.13, "RPBE": 0.3, "optB86b-vdW": 0.26}, "migration barrier from that form, eV": {"r²SCAN": 0.53, "PBEsol": 0.75, "RPBE": 0.54, "optB86b-vdW": 0.7}}, "agreement": "r²SCAN, PBEsol, RPBE and optB86b-vdW put the migration barrier from 0.67 to 0.95 eV, a spread of 42% of r²SCAN's value."}, "rates": {"about": "Each is log₁₀ of a rate in s⁻¹, as ν exp(−E/kT) with that functional's energy. ν is 2.4 THz, the frequency in a sine-shaped well of the limiting hop's r²SCAN height, length and mass. That leaves out the entropy and the number of equivalent hops, which can add two or more decades, and an error of 0.1 eV is 0.75 decades at 400 °C.", "one interstitial's passages over the highest saddle": {"100 °C": {"r²SCAN": 3.3, "PBEsol": 0.4, "RPBE": 0.9, "optB86b-vdW": -0.5}, "400 °C": {"r²SCAN": 7.3, "PBEsol": 5.7, "RPBE": 6.0, "optB86b-vdW": 5.2}, "800 °C": {"r²SCAN": 9.2, "PBEsol": 8.2, "RPBE": 8.4, "optB86b-vdW": 7.9}}}, "the lowest form, in r²SCAN": {"form": "The guest is on a site of Ir, 0.11 Å from its centre. An atom of Ir (2.4 Å from the guest) lies off the sites, 2.01 Å from an atom of O.", "guest's nearest atoms' distances, Å": {"O": [1.89, 1.91, 1.95, 2.0, 2.1, 2.17], "Ir": [2.4]}, "guest's Bader charge, e": 2.7, "guest's Bader volume, Å³": 9.5, "guest's moment, μB": 0.0, "relaxation volume, Å³": 16.5, "atoms around the guest (x y z from it, Å)": "O 1.39 1.28 -0.06; O -0.88 0.78 1.50; O -0.86 0.76 -1.57; O 0.89 -0.91 1.54; O -1.60 -1.36 0.05; O 1.02 -0.77 -1.75; Ir 0.04 -2.26 -0.82; Ir -0.03 -0.10 3.14; Ir -0.01 -0.04 -3.28; O -1.42 3.02 -0.06; O -3.15 1.31 -0.05; Ir 2.23 2.16 1.54; O 3.13 -1.50 -0.06"}, "the highest saddle, in r²SCAN": {"on a hop in which": "the guest moves 1.58 Å", "guest's nearest atoms' distances, Å": {"O": [1.98, 1.99, 1.99, 1.99], "Ir": [2.52, 2.52, 2.52, 2.52]}, "guest's Bader charge, e": 2.12, "guest's Bader volume, Å³": 10.8, "guest's moment, μB": 0.74, "relaxation volume, Å³": 17.0, "atoms around the guest (x y z from it, Å)": "O -0.98 -1.51 -0.83; O 0.98 1.51 -0.83; O -1.51 0.98 0.84; O 1.51 -0.98 0.84; Ir -2.39 0.03 -0.82; Ir 2.39 -0.03 -0.82; Ir 0.04 2.39 0.82; Ir -0.03 -2.39 0.82; O -1.42 0.90 -2.40; O 1.42 -0.90 -2.40; O 0.90 1.42 2.40; O -0.90 -1.42 2.40; Ir 0.00 2.30 -2.41; Ir 0.00 -2.30 -2.41; Ir -2.30 0.00 2.42; Ir 2.30 0.00 2.42; O -0.84 3.17 -0.80; O 0.84 -3.17 -0.80; O -3.17 -0.84 0.81; O 3.17 0.84 0.81"}, "path": {"about": "Energies here are r²SCAN's with the quicker settings, over form A, which is the lowest with the final ones. These hops can be repeated without end, and each round advances the guest by 1.58 Å along [0 0 1] on average.", "forms": {"A": {"energy, eV": 0.0, "form": "The guest is on a site of Ir, 0.11 Å from its centre. An atom of Ir (2.4 Å from the guest) lies off the sites, 2.01 Å from an atom of O."}, "B": {"energy, eV": 0.13, "form": "The guest lies off the sites, 1.62 Å from the nearest."}}, "hops": [{"from": "B", "to": "B", "in which": "the guest moves 1.58 Å", "top, eV": 0.67}]}, "run_times": ["r²SCAN relaxation of the perfect supercell, in our DFT code (144 atoms): 59 s on 16 vCPUs (AMD EPYC).", "r²SCAN single points at the full cutoff, on the fine mesh with a search for lower electronic states, and on the coarse mesh, in our DFT code, 5 runs (144 to 145 atoms): 408 to 1,120 s each on 32 vCPUs (AMD EPYC).", "single points in PBEsol, RPBE, optB86b-vdW, in our DFT code, 2 runs (144 to 145 atoms): 159 to 6,594 s each on 8 vCPUs (AMD EPYC).", "relaxations of a reference crystal or molecule in each functional, in our DFT code, 8 runs (1 to 6 atoms): 8 to 46 s each on 8 vCPUs (AMD EPYC).", "a search for forms and paths with the learned potential PET-MAD-S 1.6, which only proposes structures (145 atoms): 1,692 s on 8 vCPUs (AMD EPYC).", "a stretch of the search for the lowest path, which is many r²SCAN relaxations and elastic bands, in our DFT code, 6 runs (145 atoms): 2 to 7,684 s each on 16 vCPUs (AMD EPYC, Intel Xeon).", "single points in HSE06, in our DFT code (145 atoms): 261 s on one H100."]}